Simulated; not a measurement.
{"material": "Pm-3m YbIn(110) on Fm-3m Rb₂TeCl₆(110)", "family": "metals on semiconductors and insulators", "design": {"substrate": "Rb2TeCl6", "film": "YbIn", "fit": 1}, "method": "Our DFT code. r²SCAN+rVV10 with PAW at 480 eV and a dipole correction, on two stoichiometric slabs that meet at one interface, in vacuum. A metal's slab is about 12 Å thick, and another's about 18 to 22 Å, or less in the densest crystals. The learned potential PET-MAD, with D3, thins the strained film, relaxes each slab's far face, and searches the placings of a few stored endings. It moves a magnetic metal, and some other magnets, only as a whole, and those thin as a usual metal does. For up to three pairs of endings, DFT then relaxes up to 6 Å on each side of the interface, with the rest of the film rigid, and the same atoms of each slab alone. The values are those of the pair with the highest work of separation less the cost of its two cuts, which is the potential's less what the bare slabs gain in DFT. Band edges are the unstrained bulk crystals' in HSE06, plus spin–orbit shifts from r²SCAN in VASP where an element is as heavy as Cu (in a magnet, only with Se, Br, Te or I). They are lined up by the atoms' potentials in each slab's middle, and followed to the interface along any field there. Where a metal's carriers enter r²SCAN's own bands, they are read just behind the relaxed atoms. The crystals were relaxed once beforehand in VASP's r²SCAN+rVV10, and PET-MAD ranked their faces.", "check_against_measurements": {"summary": "The barriers were compared with published measurements on 249 pairs, whatever face was measured and with a pair's two barriers related by its measured gap, and were 0.45 eV off for electrons and 0.53 for holes (root mean square), with the largest misses on wide gaps. Their differences between two substrates under one metal beat predicting none, though for electrons only narrowly without the gaps of over 5 eV, but those between two metals on one substrate didn't: they were 0.44 eV off against 0.38, though 70% of those measured at 0.2 eV or more had the right sign. The works were compared with those of 62 pairs, mostly from liquid drops on ceramics or glass and then raised by 28% (the median by which the solid metals' calculated surface energies exceed their liquids' measured surface tensions), and were 0.76 J/m² too high on average, most of all on nitrides, SiC and diamond, and their differences were worse than predicting none (1.04 against 0.54 J/m²). The dipole is unchecked. Where two metals' barriers were calculated to differ by 0.65 eV or more, the measured difference was typically a third of that, so a ranking of metals is the calculation's, and may not hold in real contacts. The 25 electron barriers that were calculated at 0.6 eV or less, with 1.5 eV or more for holes, were 0.5 eV too low on average. About a fifth of the library was added after this comparison: most of its magnets, ordered alloys and semimetals, every crystal of over 24 atoms, and those with Pr, Nd or a noble gas. Eleven electron barriers with those metals, seven of them Cr's, were then 0.77 eV off, or 0.43 without Cr on BN, which was 2.2 eV too low. Three more were stopped unfinished.", "properties": {"electron barrier": {"bar": "missed, with an error in a change of substrate of 0.63 eV, against a bar of 0.40 and 1.31 for predicting no change", "least_change_taken_as_resolved": "0.65 eV"}, "hole barrier": {"bar": "missed, with an error in a change of substrate of 0.80 eV, against a bar of 0.40 and 1.71 for predicting no change", "least_change_taken_as_resolved": "0.8 eV"}}, "failed": {"a barrier's change between two metals on one substrate": "an error of 0.44 eV, against a bar of 0.40 and 0.38 for predicting no change", "work of separation": "an error in a change of 1.04 J/m², against a bar of 0.45 and 0.54 for predicting no change"}}, "known_limit": "Against measurements of liquid metals on crystals with a gap, this method's works of separation did worse than predicting no change. They are those of ideal, clean faces, and can be many times the measured ones, above all on diamond, SiC and nitrides. Our DFT code often warns that a k-mesh, which is shifted off Γ, lacks the crystal's symmetry. For 107 bulk crystals with that warning, the HSE06 gaps were within 0.1 eV of VASP's. Its effect on the slabs is untested.", "no_result": "In the learned potential PET-MAD the two crystals' atoms mix at once, so the search found no abrupt interface.", "run_times": ["HSE06 band edges of a bulk crystal in our DFT code (9 atoms): 7 s on 16 vCPUs (AMD EPYC).", "r²SCAN+rVV10 potentials and edges of a bulk crystal in our DFT code (9 atoms): 5 s on 16 vCPUs (AMD EPYC)."]}